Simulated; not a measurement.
{"reaction": "ScHBr2 + AlH3 → ScH2Br + AlH2Br", "what": "Exchange of ligands in the gas: Br on Sc changes places with H on the Al of AlH3.", "about": "One reaction of two uncharged molecules in the gas. The first is a precursor for atomic layer or chemical vapour deposition, a fragment of one or the product of its earlier exchanges, and the other a co-reactant, etchant, by-product or radical that it may meet. Such reactions run where doses overlap, and are only analogues of those on a surface. The reaction was listed by rule, so the same pair may react faster in another way, and its molecules may never have been made. Each is taken as a monomer, though some, such as BH3 and many of Al's, dimerise. Formulas show which atoms are joined, and no multiple bonds.", "method": {"program": "PySCF 2.15.1, in Gaussian basis sets with density fitting. Elements beyond Kr have scalar-relativistic core potentials, and lighter ones no relativity.", "search": "The learned potential OrbMol-v2 searched each molecule's shapes, conformers and spins. It sought the path from random guesses with the bonds half made, and by drawing the free molecules together, and followed each saddle down on both sides. Isomers of one complex are taken to interconvert freely.", "structures": "The lowest few forms of each molecule and the lowest path's saddles were relaxed in ωB97X-D3(BJ), in def2-TZVP with def2-SVP on C and H. So were that path's intermediates, and the reactants' complex and the deepest one where the potential binds them by over 34 kJ/mol, in one whole spin. That functional also gave the harmonic vibrations (by finite differences), the dipoles, the Mayer bond orders and the Hirshfeld charges, whose free atoms are spherical, spin-restricted Hartree–Fock ones.", "energies": "Single points on those structures in def2-TZVPD, with no counterpoise correction. ωB97M-V is the main method, and each molecule has the spin that is lowest in it. Open shells are unrestricted, and so is a singlet saddle, pair's complex or molecule with a partly filled d shell, where ωB97X-D3(BJ) finds that lower. Those states were tested for stability only in that functional, from which the others start. The d⁰ molecules of Cr, Ru and Os were tested too, unless a doubt says otherwise, but are taken as open shells only where all four functionals prefer that by 8 kJ/mol or more, since exact exchange favours it. Other singlet molecules are restricted and untested. r²SCAN has no exact exchange, and usually puts barriers too low. Spin–orbit coupling is left out, but for the levels of free O, OH and halogen atoms, which are from separate first-order PBE0 runs in our DFT code.", "CCSD(T)": "On restricted Hartree–Fock orbitals with a frozen core, in def2-TZVPP, plus MP2's change on going to def2-QZVPP. It isn't extrapolated to a complete basis. Transition metals' outer s and p shells, and the d shells of Ga to Br and In to I, are correlated in these valence bases with no counterpoise correction, which overbinds their saddles and complexes (by up to 26 kJ/mol, or 39%, in a few tests in MP2).", "thermal_terms": "Ideal gases at 1 bar, of rigid rotors with unscaled harmonic vibrations, each in one conformer. The entropy of modes under about 100 cm⁻¹ is damped by Grimme's formula. All the methods share these terms.", "rates": "Transition-state theory from the free reactants over each saddle, with Eckart's tunnelling. That is in series with their meeting, as hard spheres 5 Å across, and with the products' parting, by detailed balance with such a meeting (or for a single product, with its falling apart at kT/h). They're forward rates, in the limit of high pressure, with any complex in a steady state. An error of 10 kJ/mol changes one eightfold at 300 °C. The shared entropies' error can be tenfold too, and isn't in the spread."}, "known_errors": ["Against measurements on small molecules, ωB97M-V missed three of our five marks. Its reaction enthalpies are off by 7 kJ/mol on average (8%) in 27 cases with no transition metal, which passed, and by 20 (24%) in 14 with one, which missed. Its 16 rates of abstraction are off threefold on average, which passed. Its 12 other rates are off twentyfold, and their changes between like cases by 106%, which missed. The worst are its only two of transition metals: Ti(NMe2)4 with NH3 is ten million times too slow, for no known reason, and Fe(CO)4 with H2, which changes spin, 20,000 times too fast. Its 20 activation energies are off by 7 kJ/mol (42%), which missed. In that order CCSD(T), which lacks that Ti case, is off by 6%, 16%, elevenfold, eightfold and 21%. Four more cases have no calculated rate. Nearly all the rates are of silanes and germanes, and none is of Mo, W, Ru, Rh or Ir, nor of an exchange between centres, a silylation, an addition to an oxo or a transfer of O.", "In 47 random cases with a rate, most of them small, a separate search from other random starts gave one over ten times higher in 1 (2%), by 300,000 times, and over ten times lower in 2.", "DFT refines only the potential's lowest saddle for a stage, unless that fails. "], "molecules": {"ScHBr2": {"spin": "singlet", "reacting_bonds": ["Sc–Br 2.43 Å, order 1.06"], "charges_e": ["Sc +0.65"], "dipole_D": 0.44, "symmetry_number": 2}, "AlH3": {"spin": "singlet", "reacting_bonds": ["Al–H 1.59 Å, order 0.95"], "charges_e": ["Al +0.49"], "dipole_D": 0.0, "symmetry_number": 6}, "ScH2Br": {"spin": "singlet", "reacting_bonds": ["Sc–H 1.80 Å, order 0.96"], "charges_e": ["Sc +0.69"], "dipole_D": 0.9, "symmetry_number": 2}, "AlH2Br": {"spin": "singlet", "reacting_bonds": ["Al–Br 2.25 Å, order 1.18"], "charges_e": ["Al +0.49"], "dipole_D": 1.27, "symmetry_number": 2}}, "reaction_enthalpy_at_298_K_kJ_mol": {"ωB97M-V": 61.5, "PW6B95-D3(BJ)": 68.3, "PBE0-D3(BJ)": 67.5, "r²SCAN-D4": 70.5, "CCSD(T)": 71.0, "range": "9.5 kJ/mol, 14% of their mean size", "signs": "agree"}, "of_which_zero_point_kJ_mol": -1.5, "reaction_entropy_at_298_K_J_mol_K": 13.0, "ωB97M-V_reaction_free_energy_at_1_bar_kJ_mol": {"100 °C": 56.3, "200 °C": 54.4, "300 °C": 52.4, "400 °C": 50.3}, "paths": [{"whole_spin": "singlet", "tries": 64, "path": "The lowest found. A lower one may exist.", "stages": [{"no_barrier": "On the potential the free reactants can fall together into the products' complex with no barrier. ωB97X-D3(BJ) single points at 23 places on that approach, from +0 to -176 kJ/mol over those molecules in their lowest spins, show none over 4 kJ/mol, though one between two of them wouldn't show, and that functional and basis tend to bind more than ωB97M-V does."}], "lowest_complexes_found": [{"what": "the reactants' complex", "enthalpy_over_the_free_reactants_at_298_K_kJ_mol": {"ωB97M-V": -175.9, "PW6B95-D3(BJ)": -188.2, "PBE0-D3(BJ)": -191.1, "r²SCAN-D4": -194.4, "range": "18.5 kJ/mol, 10% of their mean size", "signs": "agree"}, "entropy_at_298_K_J_mol_K": -150.2, "parting": ["Sc–Br 2.41 Å, order 1.12", "Al–H 1.72 Å, order 0.49"], "forming": ["Sc–H 1.94 Å, order 0.47", "Al–Br 4.50 Å, order 0.00"], "other_bonds_between_the_two": ["Sc–Al 2.82 Å, order 0.40", "H–Al 1.72 Å, order 0.49"], "charge_on_the_first_reactants_atoms_e": 0.04}]}], "rates": {"no_saddle": "The methods enter only by the reaction's free energy, so their agreement says nothing of the rate's error.", "°C": [100, 200, 300, 400], "log10_rate_constant_cm3_per_molecule_and_s": {"ωB97M-V": [-17.4, -15.5, -14.2, -13.3], "PW6B95-D3(BJ)": [-18.4, -16.2, -14.8, -13.8], "PBE0-D3(BJ)": [-18.3, -16.2, -14.8, -13.8], "r²SCAN-D4": [-18.7, -16.5, -15.0, -14.0], "CCSD(T)": [-18.8, -16.6, -15.1, -14.1], "range": [1.4, 1.1, 0.9, 0.8]}, "ωB97M-V_log10_chance_per_collision": [-8.1, -6.2, -5.0, -4.1], "ωB97M-V_limited_at_300_°C_by": "the products' parting, so this is only a ceiling, and the need to line up can make the real rate far lower"}, "doubts": ["Some of these results are doubtful; see the notes after them."], "notes_on_the_results": {"doubts": ["At 100 °C and 1 bar a complex's free energy in ωB97M-V is 119 kJ/mol under both the free reactants' and the products'. So once collisions have cooled it the pair can be held there, and the products may come far more slowly than this rate, which counts only free reactants."]}, "run_times": ["search over shapes, conformers and spins, with the learned potential OrbMol-v2, 4 runs (4 atoms): 11 to 17 s each on 4 vCPUs (AMD EPYC, Intel Xeon).", "ωB97X-D3(BJ) relaxations and vibrations, and single points in four functionals, in PySCF, 4 runs (4 atoms): 15 to 103 s each on 4 vCPUs (AMD EPYC).", "search for a reaction's path, with the learned potential OrbMol-v2 (8 atoms): 163 s on 16 vCPUs (AMD EPYC).", "ωB97X-D3(BJ) single points along a path, in PySCF (8 atoms): 155 s on 8 vCPUs (AMD EPYC).", "ωB97X-D3(BJ) relaxation of a complex, its vibrations, and single points in four functionals, in PySCF (8 atoms): 381 s on 8 vCPUs (AMD EPYC).", "CCSD(T) in a triple-zeta basis, and MP2 in that and a quadruple-zeta one, in PySCF (4 atoms): 116 s on 8 vCPUs (AMD EPYC).", "CCSD(T) in a triple-zeta basis, and MP2 in that and a quadruple-zeta one, in PySCF, 3 runs (4 atoms): 7 to 62 s each on 4 vCPUs (AMD EPYC)."]}